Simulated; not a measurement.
{"formula": "BaBiVO5", "space_group": "P-1", "property": "effective masses", "method": {"name": "r²SCAN without spin–orbit coupling or phonons, as the bare bands' conductivity masses, averaged over each edge's carriers at 300 K", "program": "The DFT code and BoltzTraP2 26.3.1"}, "notes": ["A carrier's mass is the harmonic mean over directions.", "The distance to the next band is the least at one k-point, among the states within 0.1 eV of the edge.", "Spin–orbit coupling on its heavy atoms can change the masses markedly.", "Coordinates of k are in the reciprocal axes of the conventional cell.", "The remaining notes are on the crystal's structure and ground state.", "With spin–orbit coupling a gap in r²SCAN is usually too narrow, so it needn't be nearer the real one than the gap without."], "caution": "Some of these results are doubtful; see the notes after them.", "values": {"electron_mass_mₑ": 3.6, "electron_masses_by_direction_mₑ": {"at 17° from [111]": 2.8, "at 19° from b": 2.9, "at 18° from [1−1−1]": 7.3}, "electron_density_of_states_mass_mₑ": 5.2, "effective_density_of_conduction_states_at_300_K_per_cm3": 3e+20, "conduction_bottom_at": "near k = (−0.31, 0.28, 0.16)", "distance_to_the_next_conduction_band_eV": 0.18, "hole_mass_mₑ": 2.7, "hole_masses_by_direction_mₑ": {"at 11° from c": 1.5, "at 22° from the normal to the bc plane": 3.9, "at 14° from [1−10]": 4.7}, "hole_density_of_states_mass_mₑ": 2.8, "effective_density_of_valence_states_at_300_K_per_cm3": 1.2e+20, "valence_top_at": "zone-boundary point k = (0.5, 0, 0)", "distance_to_the_next_valence_band_eV": 0.48}, "structure": {"cell": {"a": 6.182, "b": 7.26, "c": 7.247, "alpha": 106.83, "beta": 101.57, "gamma": 109.85}, "sites": [["Ba", "2i", 0.1899, 0.3349, 0.1258], ["Bi", "2i", 0.3939, 0.9572, 0.7473], ["V", "2i", 0.1756, 0.3571, 0.652], ["O", "2i", 0.0369, 0.1827, 0.4018], ["O", "2i", 0.0339, 0.6413, 0.2328], ["O", "2i", 0.2737, 0.9685, 0.9989], ["O", "2i", 0.3432, 0.6066, 0.6607], ["O", "2i", 0.3814, 0.2949, 0.7927]], "relaxed_in": "r²SCAN", "starting_structure": "a guess, made by putting other elements into another crystal's structure, and relaxing or resizing it with learned potentials"}, "ground_state": {"method": "r²SCAN", "program": "dft", "energy_above_hull_meV_per_atom": 0, "magnetic_order": "none"}, "notes_on_the_results": {"notes": ["The remaining notes are on the crystal's structure and ground state.", "Without spin–orbit coupling, a wide gap in r²SCAN of an oxide of Bi is typically within about 10% of the measured edge of absorption."], "on_the_method": {"known_error": "We have no test on bands as narrow as its electrons', whose masses depend strongly on the functional, and whose real carriers often hop as small polarons, while in our tests the holes' masses of nine semiconductors were 13% off HSE06's."}}, "run_times": {"this_property": ["r²SCAN single point with band energies, 5 runs (16 atoms, 36 k-points): from 10 s (bands at 40 k-points) to 25 s (bands at 320 k-points) on 16 vCPUs (AMD EPYC), summing to 91 s.", "r²SCAN single point with band energies (16 atoms, 36 k-points, bands at 1 k-point): 14 s on 4 vCPUs (AMD EPYC).", "BoltzTraP2, band interpolation and Boltzmann transport (16 atoms, 6 bands, 391 irreducible k-points): 9 s on 4 vCPUs (AMD EPYC).", "Together these used 26 vCPU-minutes."]}}